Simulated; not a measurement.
{"reaction": "Ni(tmeda)Cl2 + SiCl3 → Ni(tmeda)Cl + SiCl4", "what": "Abstraction in the gas: SiCl3 takes Cl from Ni.", "abbreviations": {"tmeda": "tetramethylethylenediamine, C6H16N2"}, "about": "One reaction of two uncharged molecules in the gas. The first is a precursor for atomic layer or chemical vapour deposition, a fragment of one or the product of its earlier exchanges, and the other a co-reactant, etchant, by-product or radical that it may meet. Such reactions run where doses overlap, and are only analogues of those on a surface. The reaction was listed by rule, so the same pair may react faster in another way, and its molecules may never have been made. Each is taken as a monomer, though some, such as BH3 and many of Al's, dimerise. Formulas show which atoms are joined, and no multiple bonds.", "method": {"program": "PySCF 2.15.1, in Gaussian basis sets with density fitting. Elements beyond Kr have scalar-relativistic core potentials, and lighter ones no relativity.", "search": "The learned potential OrbMol-v2 searched each molecule's shapes, conformers and spins. It sought the path from random guesses with the bonds half made, and by drawing the free molecules together, and followed each saddle down on both sides. Isomers of one complex are taken to interconvert freely.", "structures": "The lowest few forms of each molecule and the lowest path's saddles were relaxed in ωB97X-D3(BJ), in def2-TZVP with def2-SVP on C and H. So were that path's intermediates, and the reactants' complex and the deepest one where the potential binds them by over 34 kJ/mol, in one whole spin. That functional also gave the harmonic vibrations (by finite differences), the dipoles, the Mayer bond orders and the Hirshfeld charges, whose free atoms are spherical, spin-restricted Hartree–Fock ones.", "energies": "Single points on those structures in def2-TZVPD, with no counterpoise correction. ωB97M-V is the main method, and each molecule has the spin that is lowest in it. Open shells are unrestricted, and so is a singlet saddle, pair's complex or molecule with a partly filled d shell, where ωB97X-D3(BJ) finds that lower. Those states were tested for stability only in that functional, from which the others start. The d⁰ molecules of Cr, Ru and Os were tested too, unless a doubt says otherwise, but are taken as open shells only where all four functionals prefer that by 8 kJ/mol or more, since exact exchange favours it. Other singlet molecules are restricted and untested. r²SCAN has no exact exchange, and usually puts barriers too low. Spin–orbit coupling is left out, but for the levels of free O, OH and halogen atoms, which are from separate first-order PBE0 runs in our DFT code.", "thermal_terms": "Ideal gases at 1 bar, of rigid rotors with unscaled harmonic vibrations, each in one conformer. The entropy of modes under about 100 cm⁻¹ is damped by Grimme's formula. All the methods share these terms.", "rates": "Transition-state theory from the free reactants over each saddle, with Eckart's tunnelling. That is in series with their meeting, as hard spheres 5 Å across, and with the products' parting, by detailed balance with such a meeting (or for a single product, with its falling apart at kT/h). They're forward rates, in the limit of high pressure, with any complex in a steady state. An error of 10 kJ/mol changes one eightfold at 300 °C. The shared entropies' error can be tenfold too, and isn't in the spread."}, "known_errors": ["Against measurements on small molecules, ωB97M-V missed three of our five marks. Its reaction enthalpies are off by 7 kJ/mol on average (8%) in 27 cases with no transition metal, which passed, and by 20 (24%) in 14 with one, which missed. Its 16 rates of abstraction are off threefold on average, which passed. Its 12 other rates are off twentyfold, and their changes between like cases by 106%, which missed. The worst are its only two of transition metals: Ti(NMe2)4 with NH3 is ten million times too slow, for no known reason, and Fe(CO)4 with H2, which changes spin, 20,000 times too fast. Its 20 activation energies are off by 7 kJ/mol (42%), which missed. In that order CCSD(T), which lacks that Ti case, is off by 6%, 16%, elevenfold, eightfold and 21%. Four more cases have no calculated rate. Nearly all the rates are of silanes and germanes, and none is of Mo, W, Ru, Rh or Ir, nor of an exchange between centres, a silylation, an addition to an oxo or a transfer of O.", "In 47 random cases with a rate, most of them small, a separate search from other random starts gave one over ten times higher in 1 (2%), by 300,000 times, and over ten times lower in 2.", "DFT refines only the potential's lowest saddle for a stage, unless that fails. "], "molecules": {"Ni(tmeda)Cl2": {"spin": "triplet", "reacting_bonds": ["Ni–Cl 2.21 Å, order 0.83"], "charges_e": ["Ni +0.28"], "dipole_D": 8.09, "symmetry_number": 2}, "SiCl3": {"spin": "doublet", "dipole_D": 0.59, "symmetry_number": 3}, "Ni(tmeda)Cl": {"spin": "doublet", "charges_e": ["Ni -0.02"], "dipole_D": 9.25, "symmetry_number": 1}, "SiCl4": {"spin": "singlet", "reacting_bonds": ["Si–Cl 2.02 Å, order 1.25"], "charges_e": ["Si +0.34"], "dipole_D": 0.01, "symmetry_number": 12}}, "reaction_enthalpy_at_298_K_kJ_mol": {"ωB97M-V": -112.9, "PW6B95-D3(BJ)": -104.0, "PBE0-D3(BJ)": -93.7, "r²SCAN-D4": -78.3, "range": "34.6 kJ/mol, 36% of their mean size", "signs": "agree"}, "of_which_zero_point_kJ_mol": -1.7, "reaction_entropy_at_298_K_J_mol_K": -10.6, "ωB97M-V_reaction_free_energy_at_1_bar_kJ_mol": {"100 °C": -108.7, "200 °C": -107.3, "300 °C": -105.9, "400 °C": -104.3}, "paths": [{"whole_spin": "doublet", "tries": 312, "path": "The lowest that one search found. A lower one may exist.", "another_search": "Those tries were in two searches, of which the other gave a path that DFT didn't confirm whole.", "stages": [{"saddle_between": "the reactants' complex and the products' complex, by descents in DFT", "imaginary_mode_cm-1": "57i", "enthalpy_over_the_free_reactants_at_298_K_kJ_mol": {"ωB97M-V": -107.7, "PW6B95-D3(BJ)": -113.1, "PBE0-D3(BJ)": -93.5, "r²SCAN-D4": -92.6, "range": "20.5 kJ/mol, 20% of their mean size", "signs": "agree"}, "of_which_zero_point_kJ_mol": 3.1, "entropy_at_298_K_J_mol_K": -212.7, "parting": ["Ni–Cl 2.40 Å, order 0.40"], "forming": ["Si–Cl 2.21 Å, order 0.80"], "other_bonds_between_the_two": ["Ni–Si 2.27 Å, order 0.49", "Ni–Cl 2.73 Å, order 0.21", "Cl–Si 2.45 Å, order 0.53"], "charge_on_the_first_reactants_atoms_e": 0.16, "spin_on_them": 1.01, "structure_Å": "Ni 0.00 0.00 0.00; C 2.87 -0.58 -0.51; H 2.86 -1.09 0.47; H 3.72 -0.97 -1.10; H 3.01 0.49 -0.33; N 1.59 -0.79 -1.21; C 1.62 -0.10 -2.50; H 0.64 -0.20 -2.99; H 2.40 -0.52 -3.17; H 1.81 0.97 -2.34; C 1.26 -2.21 -1.36; H 2.15 -2.80 -1.66; H 0.52 -2.30 -2.16; C 0.69 -2.76 -0.06; H 1.44 -2.68 0.74; H 0.44 -3.83 -0.18; N -0.51 -2.00 0.37; C -0.78 -2.31 1.79; H -1.66 -1.75 2.12; H 0.08 -2.01 2.41; H -0.96 -3.40 1.92; C -1.69 -2.38 -0.43; H -2.55 -1.80 -0.08; H -1.52 -2.14 -1.48; H -1.89 -3.46 -0.32; Cl -1.91 0.84 -1.19; Cl 0.62 2.21 -0.05; Cl -3.20 0.41 1.59; Si -1.50 1.45 0.90; Cl -2.13 3.37 1.11; Cl -0.29 0.89 2.57"}], "lowest_complexes_found": [{"what": "the reactants' complex", "enthalpy_over_the_free_reactants_at_298_K_kJ_mol": {"ωB97M-V": -115.1, "PW6B95-D3(BJ)": -113.2, "PBE0-D3(BJ)": -106.0, "r²SCAN-D4": -128.3, "range": "22.3 kJ/mol, 19% of their mean size", "signs": "agree"}, "entropy_at_298_K_J_mol_K": -200.5, "parting": ["Ni–Cl 2.19 Å, order 0.81"], "forming": ["Si–Cl 2.77 Å, order 0.20"], "other_bonds_between_the_two": ["Ni–Si 2.27 Å, order 0.73"], "charge_on_the_first_reactants_atoms_e": 0.08, "spin_on_them": 1.17}]}], "rates": {"°C": [100, 200, 300, 400], "log10_rate_constant_cm3_per_molecule_and_s": {"ωB97M-V": [-9.6, -9.6, -9.5, -9.6], "PW6B95-D3(BJ)": [-9.6, -9.6, -9.5, -9.5], "PBE0-D3(BJ)": [-9.6, -9.6, -9.6, -10.1], "r²SCAN-D4": [-9.6, -9.6, -9.6, -10.1], "range": [0.0, 0.0, 0.1, 0.6]}, "ωB97M-V_log10_chance_per_collision": [0.0, 0.0, 0.0, -0.1], "ωB97M-V_limited_at_300_°C_by": "the reactants' meeting, so this is only a ceiling, and the need to line up can make the real rate far lower", "ωB97M-V_tunnelling_factor_at_the_highest_saddle": [1.0, 1.0, 1.0, 1.0]}, "doubts": ["Some of these results are doubtful; see the notes after them."], "notes_on_the_results": {"doubts": ["A complex mixes spins (⟨S²⟩ is 0.85 in ωB97M-V, for 0.75), so one determinant describes it poorly, and nothing was projected out.", "Its highest saddle lies below the free reactants in electronic energy, where transition-state theory overstates the rate. No barrier was sought on the way into the complex before it."]}, "run_times": ["search over shapes, conformers and spins, with the learned potential OrbMol-v2, 2 runs (26 to 27 atoms): 34 to 150 s each on 16 vCPUs (AMD EPYC, Intel Xeon).", "ωB97X-D3(BJ) relaxations and vibrations, and single points in four functionals, in PySCF, 2 runs (26 to 27 atoms): 3,476 to 5,583 s each on 16 vCPUs (AMD EPYC, Intel Xeon).", "search over shapes, conformers and spins, with the learned potential OrbMol-v2, 2 runs (4 to 5 atoms): 10 to 13 s each on 4 vCPUs (AMD EPYC, Intel Xeon).", "ωB97X-D3(BJ) relaxations and vibrations, and single points in four functionals, in PySCF (4 atoms): 217 s on 4 vCPUs (AMD EPYC).", "ωB97X-D3(BJ) relaxations and vibrations, and single points in four functionals, in PySCF (5 atoms): 105 s on 8 vCPUs (AMD EPYC).", "search for a reaction's path, with the learned potential OrbMol-v2, 2 runs (31 atoms): 1,418 to 2,829 s each on 16 vCPUs (AMD EPYC).", "ωB97X-D3(BJ) saddle search and vibrations, and single points in four functionals, in PySCF, 2 runs (31 atoms): 33,669 to 48,073 s each on 32 vCPUs (AMD EPYC).", "ωB97X-V saddle search and vibrations, and single points in four functionals, in PySCF (31 atoms): 52,009 s on 32 vCPUs (Intel Xeon).", "ωB97X-D3(BJ) relaxation of a complex, its vibrations, and single points in four functionals, in PySCF, 2 runs (31 atoms): 10,554 to 13,870 s each on 32 vCPUs (AMD EPYC)."]}